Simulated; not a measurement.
{"series": "O replaced by 2 F, on bare hexagonal La₂O₃(0001)", "what_changes": "the coverage", "about": "These values are gathered from the members' own records, and the series may have further members that aren't given here. A pair of members is compared in the methods that have both. The methods disagree on it if two put it in opposite orders, each by more than any stated margin, and it's otherwise too close to tell if one is within that margin. Signs are counted likewise. A percentage is null where the mean size is within the margin. Agreement between methods doesn't show that they're right.", "quantities": [{"quantity": "the mean energy of O(surface) + 2 HF(g) → 2 F(surface) + H₂O(g), in eV", "methods_and_checks": ["r²SCAN+rVV10, on the lowest structures that a search on learned potentials and DFT's relaxations found. A mean or a change counts from the starting surface. RPBE, rev-vdW-DF2 and HSE06 are single points on the r²SCAN+rVV10 structures and lattice, and of those only rev-vdW-DF2 has dispersion. The cell keeps the untreated lattice, so a modified layer can be strained. Energies have no zero-point, thermal or spin–orbit terms, and none is a barrier. These values haven't been checked against measurements."], "members": [{"member": "0.8 per nm², or 1/9 for each (1×1) cell of the unreconstructed face", "note": "The added atoms lie on the surface, and break none of its back bonds. New bonds among the surface's own atoms: 1 La–O.", "r²SCAN+rVV10": -2.46, "RPBE": -1.89, "rev-vdW-DF2": -2.19, "HSE06": -2.31}, {"member": "1.7 per nm², or 2/9 for each (1×1) cell of the unreconstructed face", "note": "Back bonds broken in the cell, besides those of the atoms that were exchanged: 0. Added atoms that lie beneath a neighbour: 1. New bonds among the surface's own atoms: 1 La–O. A structure with no broken back bond, and no added atom beneath a neighbour, is within 0.01 eV for each added atom, which is too near to rank.", "r²SCAN+rVV10": -2.67, "RPBE": -2.12, "rev-vdW-DF2": -2.39, "HSE06": -2.5}, {"member": "3.3 per nm², or 4/9 for each (1×1) cell of the unreconstructed face", "note": "Back bonds broken in the cell, besides those of the atoms that were exchanged: 26. Added atoms that lie beneath a neighbour: 0. Atoms other than H, N, O, S and halogens that lie over 1.2 Å from the starting places that they best match: 9 La (up to 2.4 Å). With so many moved, another matching of the atoms could give far fewer broken and new bonds. New bonds among the surface's own atoms: 11 La–O.", "r²SCAN+rVV10": -3.17, "RPBE": -2.99, "rev-vdW-DF2": -2.97, "HSE06": -3.27}, {"member": "5.8 per nm², or 7/9 for each (1×1) cell of the unreconstructed face", "note": "Back bonds broken in the cell, besides those of the atoms that were exchanged: 25. Added atoms that lie beneath a neighbour: 5. Atoms other than H, N, O, S and halogens that lie over 1.2 Å from the starting places that they best match: 9 La (up to 2.4 Å). With so many moved, another matching of the atoms could give far fewer broken and new bonds. New bonds among the surface's own atoms: 10 La–O. Its own record lists a doubt.", "r²SCAN+rVV10": -3.4, "RPBE": -2.89, "rev-vdW-DF2": -3.12, "HSE06": -3.3}, {"member": "7.5 per nm², or 1 for each (1×1) cell of the unreconstructed face", "note": "Back bonds broken in the cell, besides those of the atoms that were exchanged: 12. Added atoms that lie beneath a neighbour: 9. Atoms other than H, N, O, S and halogens that lie over 1.2 Å from the starting places that they best match: 9 La (up to 2.3 Å). With so many moved, another matching of the atoms could give far fewer broken and new bonds. New bonds among the surface's own atoms: 12 La–O.", "r²SCAN+rVV10": -3.46, "RPBE": -2.86, "rev-vdW-DF2": -3.15, "HSE06": -3.3}], "agreement": {"margin": 0.03, "all methods": {"on_each_member's_sign": {"agree": 5, "disagree": 0}, "on_each_pair's_order": {"agree": 7, "disagree": 2, "too_close_to_tell": 1}}, "RPBE against r²SCAN+rVV10": {"on_each_member's_sign": {"agree": 5, "disagree": 0}, "on_each_pair's_order": {"agree": 7, "disagree": 2, "too_close_to_tell": 1}, "mean_difference": 0.482, "mean_absolute_difference_as_percent_of_the_mean_size": 15.9, "mean_absolute_difference_in_changes_between_members_as_percent_of_their_mean_size": 33.0}, "rev-vdW-DF2 against r²SCAN+rVV10": {"on_each_member's_sign": {"agree": 5, "disagree": 0}, "on_each_pair's_order": {"agree": 9, "disagree": 0, "too_close_to_tell": 1}, "mean_difference": 0.268, "mean_absolute_difference_as_percent_of_the_mean_size": 8.8, "mean_absolute_difference_in_changes_between_members_as_percent_of_their_mean_size": 8.4}, "HSE06 against r²SCAN+rVV10": {"on_each_member's_sign": {"agree": 5, "disagree": 0}, "on_each_pair's_order": {"agree": 7, "disagree": 0, "too_close_to_tell": 3}, "mean_difference": 0.096, "mean_absolute_difference_as_percent_of_the_mean_size": 4.5, "mean_absolute_difference_in_changes_between_members_as_percent_of_their_mean_size": 22.0}}}, {"quantity": "the rise of the vacuum level over the slab's inside, in eV", "methods_and_checks": [{"for": ["0.8 per nm², or 1/9 for each (1×1) cell of the unreconstructed face"], "about": "r²SCAN+rVV10, on the lowest structures that a search on learned potentials and DFT's relaxations found. A mean or a change counts from the starting surface. RPBE, rev-vdW-DF2 and HSE06 are single points on the r²SCAN+rVV10 structures and lattice, and of those only rev-vdW-DF2 has dispersion. The cell keeps the untreated lattice, so a modified layer can be strained. Energies have no zero-point, thermal or spin–orbit terms, and none is a barrier. These values haven't been checked against measurements."}, {"for": ["1.7 per nm², or 2/9 for each (1×1) cell of the unreconstructed face", "3.3 per nm², or 4/9 for each (1×1) cell of the unreconstructed face", "5.8 per nm², or 7/9 for each (1×1) cell of the unreconstructed face", "7.5 per nm², or 1 for each (1×1) cell of the unreconstructed face"], "about": "r²SCAN+rVV10, on the lowest structures that a search on learned potentials and DFT's relaxations found. A mean or a change counts from the starting surface. RPBE, rev-vdW-DF2 and HSE06 are single points on the r²SCAN+rVV10 structures and lattice, and of those only rev-vdW-DF2 has dispersion. The cell keeps the untreated lattice, so a modified layer can be strained. Energies have no zero-point, thermal or spin–orbit terms, and none is a barrier. These values haven't been checked against measurements. A rebuilt layer's shift of levels depends on the structure that its search ended in, which all the methods share. In 76 such layers a second search moved it by a mean 22% (0.24 eV) in r²SCAN+rVV10, and by up to 2 eV, with a change of sign. It moved 78 plain overlayers' shifts by a mean 4%, and seven of those by 0.05 to 0.5 eV."}], "members": [{"member": "0.8 per nm², or 1/9 for each (1×1) cell of the unreconstructed face", "r²SCAN+rVV10": 0.03, "RPBE": 0.04, "rev-vdW-DF2": 0.03, "HSE06": 0.03}, {"member": "1.7 per nm², or 2/9 for each (1×1) cell of the unreconstructed face", "r²SCAN+rVV10": 0.22, "RPBE": 0.22, "rev-vdW-DF2": 0.21, "HSE06": 0.24}, {"member": "3.3 per nm², or 4/9 for each (1×1) cell of the unreconstructed face", "r²SCAN+rVV10": -0.39, "RPBE": -0.29, "rev-vdW-DF2": -0.36, "HSE06": -0.42}, {"member": "5.8 per nm², or 7/9 for each (1×1) cell of the unreconstructed face", "note": "Its own record lists a doubt.", "r²SCAN+rVV10": -0.32, "RPBE": -0.21, "rev-vdW-DF2": -0.3, "HSE06": -0.34}, {"member": "7.5 per nm², or 1 for each (1×1) cell of the unreconstructed face", "r²SCAN+rVV10": -0.22, "RPBE": -0.11, "rev-vdW-DF2": -0.21, "HSE06": -0.24}], "agreement": {"margin": 0.03, "all methods": {"on_each_member's_sign": {"agree": 4, "disagree": 0, "too_close_to_tell": 1}, "on_each_pair's_order": {"agree": 10, "disagree": 0}}, "RPBE against r²SCAN+rVV10": {"on_each_member's_sign": {"agree": 4, "disagree": 0, "too_close_to_tell": 1}, "on_each_pair's_order": {"agree": 10, "disagree": 0}, "mean_difference": 0.066, "mean_absolute_difference_as_percent_of_the_mean_size": 28.0, "mean_absolute_difference_in_changes_between_members_as_percent_of_their_mean_size": 20.4}, "rev-vdW-DF2 against r²SCAN+rVV10": {"on_each_member's_sign": {"agree": 4, "disagree": 0, "too_close_to_tell": 1}, "on_each_pair's_order": {"agree": 10, "disagree": 0}, "mean_difference": 0.01, "mean_absolute_difference_as_percent_of_the_mean_size": 5.9, "mean_absolute_difference_in_changes_between_members_as_percent_of_their_mean_size": 6.4}, "HSE06 against r²SCAN+rVV10": {"on_each_member's_sign": {"agree": 4, "disagree": 0, "too_close_to_tell": 1}, "on_each_pair's_order": {"agree": 10, "disagree": 0}, "mean_difference": -0.01, "mean_absolute_difference_as_percent_of_the_mean_size": 7.6, "mean_absolute_difference_in_changes_between_members_as_percent_of_their_mean_size": 7.6}}}, {"quantity": "the energy to take off LaF₃(g), in eV", "methods_and_checks": ["r²SCAN+rVV10. Each value is one local removal from the lowest structure that a search found, with ligands from within 5 Å. What stays behind was only relaxed, so a value is an upper bound, and can jump by several eV between members with the atom that was within reach and how well its hole heals. All the methods share those structures, so their agreement doesn't make such a jump a trend in etching. None has been checked against a measurement. RPBE, rev-vdW-DF2 and HSE06 are single points on the r²SCAN+rVV10 structures and lattice, and of those only rev-vdW-DF2 has dispersion. The cell keeps the untreated lattice, so a modified layer can be strained. Energies have no zero-point, thermal or spin–orbit terms, and none is a barrier."], "members": [{"member": "1.7 per nm², or 2/9 for each (1×1) cell of the unreconstructed face", "note": "Bonds cut: 4 La–O and 4 La–F. It had 3 of its 3 ligands already.", "r²SCAN+rVV10": 6.59, "RPBE": 3.86, "rev-vdW-DF2": 5.84, "HSE06": 5.34}, {"member": "3.3 per nm², or 4/9 for each (1×1) cell of the unreconstructed face", "note": "Bonds cut: 3 La–O and 6 La–F. It had 3 of its 3 ligands already.", "r²SCAN+rVV10": 7.75, "RPBE": 5.31, "rev-vdW-DF2": 7.04, "HSE06": 6.68}, {"member": "5.8 per nm², or 7/9 for each (1×1) cell of the unreconstructed face", "note": "Bonds cut: 3 La–O and 8 La–F. It had 3 of its 3 ligands already. Its own record lists a doubt.", "r²SCAN+rVV10": 7.6, "RPBE": 4.85, "rev-vdW-DF2": 6.81, "HSE06": 6.35}, {"member": "7.5 per nm², or 1 for each (1×1) cell of the unreconstructed face", "note": "Bonds cut: 3 La–O and 8 La–F. It had 3 of its 3 ligands already.", "r²SCAN+rVV10": 8.26, "RPBE": 5.49, "rev-vdW-DF2": 7.45, "HSE06": 7.04}], "agreement": {"margin": 0.03, "all methods": {"on_each_member's_sign": {"agree": 4, "disagree": 0}, "on_each_pair's_order": {"agree": 6, "disagree": 0}}, "RPBE against r²SCAN+rVV10": {"on_each_member's_sign": {"agree": 4, "disagree": 0}, "on_each_pair's_order": {"agree": 6, "disagree": 0}, "mean_difference": -2.67, "mean_absolute_difference_as_percent_of_the_mean_size": 35.4, "mean_absolute_difference_in_changes_between_members_as_percent_of_their_mean_size": 19.6}, "rev-vdW-DF2 against r²SCAN+rVV10": {"on_each_member's_sign": {"agree": 4, "disagree": 0}, "on_each_pair's_order": {"agree": 6, "disagree": 0}, "mean_difference": -0.765, "mean_absolute_difference_as_percent_of_the_mean_size": 10.1, "mean_absolute_difference_in_changes_between_members_as_percent_of_their_mean_size": 6.6}, "HSE06 against r²SCAN+rVV10": {"on_each_member's_sign": {"agree": 4, "disagree": 0}, "on_each_pair's_order": {"agree": 6, "disagree": 0}, "mean_difference": -1.2, "mean_absolute_difference_as_percent_of_the_mean_size": 15.9, "mean_absolute_difference_in_changes_between_members_as_percent_of_their_mean_size": 11.0}}}]}